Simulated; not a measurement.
{"formula": "YMnC2", "space_group": "P6_3/mmc", "property": "plasma frequency and Fermi velocity", "method": {"name": "r²SCAN", "program": "The DFT code and BoltzTraP2 26.3.1", "known_error": "In our tests on 28 metals, its plasma frequencies missed the measured ones by 13% in the median and were mostly too high, most of all in the magnets Fe and FeSn, at 1.7 and 2.6 times the measured."}, "notes": ["BoltzTraP2 interpolated the bands from 150 irreducible k-points. The sums over the Fermi surface are at 300 K, without spin–orbit coupling. The plasma frequency is Drude's, unscreened. All electrons are taken to have one mean free path λ, which isn't calculated. Correlations that make electrons heavier are left out.", "These are the figures of the magnetic order that is given, and can change much with that order.", "The remaining notes are on the crystal's structure and ground state.", "r²SCAN can give a metal moments that are too large, or that the real one lacks, and can choose the wrong order."], "caution": "The crystal's structure or ground state is in some doubt; see the notes after the results.", "structure": {"cell": {"a": 3.492, "c": 9.368}, "sites": [["Y", "2a", 0, 0, 0], ["Mn", "2c", "1/3", "2/3", 0.25], ["C", "4f", "1/3", "2/3", 0.6722]], "relaxed_in": "r²SCAN", "starting_structure": "a guess, made by putting other elements into a known structure and scaling its cell"}, "values": {"plasma_frequency_eV": 3.13, "rms_fermi_velocity_1e5_m_per_s": 4.36, "resistivity_times_mean_free_path_1e-16_ohm_m2": 22.8, "lowest_plasma_frequency_eV": 2.36, "highest_plasma_frequency_eV": 3.46, "resistivity_times_mean_free_path_along_best_axis_1e-16_ohm_m2": 18.2, "resistivity_times_mean_free_path_along_worst_axis_1e-16_ohm_m2": 46.3}, "ground_state": {"method": "r²SCAN", "program": "dft", "energy_above_hull_meV_per_atom": 38, "magnetic_order": "antiferromagnetic"}, "notes_on_the_results": {"notes": ["The plasma frequency is 3.46 eV in the ab plane and 2.36 along c, with a root mean square of 3.13. On their own k-mesh, these sums have 0.25 states per eV and atom at the Fermi level.", "The resistivity times λ is 18.2 × 10⁻¹⁶ Ω m² in the ab plane and 46.3 along c, with a harmonic mean of 22.8.", "The remaining notes are on the crystal's structure and ground state.", "The crystal lies 38 meV per atom above another structure of this formula, one built by analogy with a form of YNiC₂, in space group Amm2."]}, "run_times": {"this_property": ["r²SCAN single point with band energies, 3 runs (16 atoms, 588 k-points, spin-polarised): from 25 s (bands at 48 k-points) to 43 s (bands at 150 k-points) on 16 vCPUs, summing to 1.7 min.", "BoltzTraP2, band interpolation and Boltzmann transport, 2 runs (16 atoms, 18 bands): 6 s (48 irreducible k-points) and 6 s (150 irreducible k-points) on 4 vCPUs (Intel Xeon).", "Together these used 29 vCPU-minutes."]}}